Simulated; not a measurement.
{"reaction": "Mo(OH)2Cl2 + H2O → Mo(OH)3Cl + HCl", "what": "Protolysis in the gas: the OH of H2O takes the place of Cl on Mo, and that leaves with its H.", "about": "One reaction of two uncharged molecules in the gas. The first is a precursor for atomic layer or chemical vapour deposition, a fragment of one or the product of its earlier exchanges, and the other a co-reactant, etchant, by-product or radical that it may meet. Such reactions run where doses overlap, and are only analogues of those on a surface. The reaction was listed by rule, so the same pair may react faster in another way, and its molecules may never have been made. Each is taken as a monomer, though some, such as BH3 and many of Al's, dimerise. Formulas show which atoms are joined, and no multiple bonds.", "method": {"program": "PySCF 2.15.1, in Gaussian basis sets with density fitting. Elements beyond Kr have scalar-relativistic core potentials, and lighter ones no relativity.", "search": "The learned potential OrbMol-v2 searched each molecule's shapes, conformers and spins. It sought the path from random guesses with the bonds half made, and by drawing the free molecules together, and followed each saddle down on both sides. Isomers of one complex are taken to interconvert freely.", "structures": "The lowest few forms of each molecule and the lowest path's saddles were relaxed in ωB97X-D3(BJ), in def2-TZVP with def2-SVP on C and H. So were that path's intermediates, and the reactants' complex and the deepest one where the potential binds them by over 34 kJ/mol, in one whole spin. That functional also gave the harmonic vibrations (by finite differences), the dipoles, the Mayer bond orders and the Hirshfeld charges, whose free atoms are spherical, spin-restricted Hartree–Fock ones.", "energies": "Single points on those structures in def2-TZVPD, with no counterpoise correction. ωB97M-V is the main method, and each molecule has the spin that is lowest in it. Open shells are unrestricted, and so is a singlet saddle, pair's complex or molecule with a partly filled d shell, where ωB97X-D3(BJ) finds that lower. Those states were tested for stability only in that functional, from which the others start. The d⁰ molecules of Cr, Ru and Os were tested too, unless a doubt says otherwise, but are taken as open shells only where all four functionals prefer that by 8 kJ/mol or more, since exact exchange favours it. Other singlet molecules are restricted and untested. r²SCAN has no exact exchange, and usually puts barriers too low. Spin–orbit coupling is left out, but for the levels of free O, OH and halogen atoms, which are from separate first-order PBE0 runs in our DFT code.", "CCSD(T)": "On restricted Hartree–Fock orbitals with a frozen core, in def2-TZVPP, plus MP2's change on going to def2-QZVPP. It isn't extrapolated to a complete basis. Transition metals' outer s and p shells, and the d shells of Ga to Br and In to I, are correlated in these valence bases with no counterpoise correction, which overbinds their saddles and complexes (by up to 26 kJ/mol, or 39%, in a few tests in MP2).", "thermal_terms": "Ideal gases at 1 bar, of rigid rotors with unscaled harmonic vibrations, each in one conformer. The entropy of modes under about 100 cm⁻¹ is damped by Grimme's formula. All the methods share these terms.", "rates": "Transition-state theory from the free reactants over each saddle, with Eckart's tunnelling. That is in series with their meeting, as hard spheres 5 Å across, and with the products' parting, by detailed balance with such a meeting (or for a single product, with its falling apart at kT/h). They're forward rates, in the limit of high pressure, with any complex in a steady state. An error of 10 kJ/mol changes one eightfold at 300 °C. The shared entropies' error can be tenfold too, and isn't in the spread."}, "known_errors": ["Against measurements on small molecules, ωB97M-V missed three of our five marks. Its reaction enthalpies are off by 7 kJ/mol on average (8%) in 27 cases with no transition metal, which passed, and by 20 (24%) in 14 with one, which missed. Its 16 rates of abstraction are off threefold on average, which passed. Its 12 other rates are off twentyfold, and their changes between like cases by 106%, which missed. The worst are its only two of transition metals: Ti(NMe2)4 with NH3 is ten million times too slow, for no known reason, and Fe(CO)4 with H2, which changes spin, 20,000 times too fast. Its 20 activation energies are off by 7 kJ/mol (42%), which missed. In that order CCSD(T), which lacks that Ti case, is off by 6%, 16%, elevenfold, eightfold and 21%. Four more cases have no calculated rate. Nearly all the rates are of silanes and germanes, and none is of Mo, W, Ru, Rh or Ir, nor of an exchange between centres, a silylation, an addition to an oxo or a transfer of O.", "In 47 random cases with a rate, most of them small, a separate search from other random starts gave one over ten times higher in 1 (2%), by 300,000 times, and over ten times lower in 2.", "DFT refines only the potential's lowest saddle for a stage, unless that fails. "], "molecules": {"Mo(OH)2Cl2": {"spin": "triplet", "other_spins_over_it_kJ_mol": {"singlet, as one determinant that mixes spins (⟨S²⟩ is 1.00 in ωB97M-V), so the pure spin's gap can be twice this": {"ωB97M-V": 36.2, "PW6B95-D3(BJ)": 33.1, "PBE0-D3(BJ)": 35.9, "r²SCAN-D4": 42.4}}, "reacting_bonds": ["Mo–Cl 2.26 Å, order 1.01"], "charges_e": ["Mo +0.76"], "dipole_D": 1.9, "symmetry_number": 1}, "H2O": {"spin": "singlet", "reacting_bonds": ["H–O 0.96 Å, order 1.00"], "dipole_D": 2.05, "symmetry_number": 2}, "Mo(OH)3Cl": {"spin": "triplet", "other_spins_over_it_kJ_mol": {"singlet, as one determinant that mixes spins (⟨S²⟩ is 1.00 in ωB97M-V), so the pure spin's gap can be twice this": {"ωB97M-V": 38.2, "PW6B95-D3(BJ)": 35.1, "PBE0-D3(BJ)": 38.2, "r²SCAN-D4": 45.2}}, "reacting_bonds": ["Mo–O 1.87 Å, order 0.99"], "charges_e": ["Mo +0.83"], "dipole_D": 0.33, "symmetry_number": 3}, "HCl": {"spin": "singlet", "reacting_bonds": ["H–Cl 1.28 Å, order 0.99"], "dipole_D": 1.26, "symmetry_number": 1}}, "reaction_enthalpy_at_298_K_kJ_mol": {"ωB97M-V": 24.2, "PW6B95-D3(BJ)": 30.2, "PBE0-D3(BJ)": 30.8, "r²SCAN-D4": 28.0, "CCSD(T)": 27.7, "range": "6.6 kJ/mol, 23% of their mean size", "signs": "agree"}, "of_which_zero_point_kJ_mol": -6.2, "reaction_entropy_at_298_K_J_mol_K": -16.8, "ωB97M-V_reaction_free_energy_at_1_bar_kJ_mol": {"100 °C": 30.3, "200 °C": 31.6, "300 °C": 32.8, "400 °C": 33.8}, "paths": [{"whole_spin": "triplet", "tries": 336, "path": "The lowest found. A lower one may exist.", "stages": [{"saddle_between": "the reactants' complex and the products' complex, by descents in DFT", "imaginary_mode_cm-1": "785i", "enthalpy_over_the_free_reactants_at_298_K_kJ_mol": {"ωB97M-V": -12.2, "PW6B95-D3(BJ)": -4.2, "PBE0-D3(BJ)": -12.6, "r²SCAN-D4": -20.2, "CCSD(T)": -11.9, "range": "16.0 kJ/mol, 131% of their mean size", "signs": "agree"}, "of_which_zero_point_kJ_mol": -3.6, "entropy_at_298_K_J_mol_K": -159.9, "parting": ["Mo–Cl 2.58 Å, order 0.51", "H–O 1.34 Å, order 0.26"], "forming": ["Mo–O 1.97 Å, order 0.70", "H–Cl 1.46 Å, order 0.63"], "charge_on_the_first_reactants_atoms_e": -0.02, "spin_on_them": 1.96, "structure_Å": "Mo 0.00 0.00 0.00; Cl -0.28 0.62 2.49; Cl 0.11 0.10 -2.31; O 1.74 -0.63 0.19; H 2.23 -0.79 -0.63; O -1.34 -1.29 0.01; H -1.62 -1.62 -0.85; O -0.42 1.91 0.23; H -0.46 1.72 1.55; H -0.54 2.60 -0.43"}], "lowest_complexes_found": [{"what": "the reactants' complex", "enthalpy_over_the_free_reactants_at_298_K_kJ_mol": {"ωB97M-V": -92.9, "PW6B95-D3(BJ)": -84.8, "PBE0-D3(BJ)": -87.1, "r²SCAN-D4": -91.0, "range": "8.1 kJ/mol, 9% of their mean size", "signs": "agree"}, "entropy_at_298_K_J_mol_K": -145.4, "parting": ["Mo–Cl 2.29 Å, order 0.94", "H–O 0.97 Å, order 0.95"], "forming": ["Mo–O 2.25 Å, order 0.34", "H–Cl 2.76 Å, order 0.02"], "charge_on_the_first_reactants_atoms_e": -0.21, "spin_on_them": 1.96}]}], "rates": {"°C": [100, 200, 300, 400], "log10_rate_constant_cm3_per_molecule_and_s": {"ωB97M-V": [-13.7, -13.4, -13.4, -13.4], "PW6B95-D3(BJ)": [-14.7, -14.2, -14.1, -14.0], "PBE0-D3(BJ)": [-14.6, -13.7, -13.4, -13.4], "r²SCAN-D4": [-14.2, -13.3, -12.9, -12.8], "CCSD(T)": [-14.2, -13.6, -13.4, -13.4], "range": [1.0, 0.9, 1.2, 1.2]}, "ωB97M-V_log10_chance_per_collision": [-4.5, -4.2, -4.2, -4.2], "ωB97M-V_limited_at_300_°C_by": "a saddle", "ωB97M-V_tunnelling_factor_at_the_highest_saddle": [1.0, 1.0, 1.0, 1.0]}, "doubts": ["Some of these results are doubtful; see the notes after them."], "notes_on_the_results": {"doubts": ["Its highest saddle lies below the free reactants in electronic energy, where transition-state theory overstates the rate. No barrier was sought on the way into the complex before it."]}, "run_times": ["search over shapes, conformers and spins, with the learned potential OrbMol-v2, 4 runs (2 to 8 atoms): 10 to 47 s each on 4 vCPUs (AMD EPYC, Intel Xeon).", "ωB97X-D3(BJ) relaxations and vibrations, and single points in four functionals, in PySCF, 2 runs (7 to 8 atoms): 3,774 to 3,846 s each on 16 vCPUs (AMD EPYC).", "ωB97X-D3(BJ) relaxations and vibrations, and single points in four functionals, in PySCF, 2 runs (2 to 3 atoms): 8 to 18 s each on 4 vCPUs (AMD EPYC).", "search for a reaction's path, with the learned potential OrbMol-v2, 2 runs (10 atoms): 216 to 294 s each on 16 vCPUs (AMD EPYC, Intel Xeon).", "ωB97X-D3(BJ) saddle search and vibrations, and single points in four functionals, in PySCF (10 atoms): 1,822 s on 8 vCPUs (AMD EPYC).", "ωB97X-D3(BJ) relaxation of a complex, its vibrations, and single points in four functionals, in PySCF (10 atoms): 902 s on 8 vCPUs (AMD EPYC).", "CCSD(T) in a triple-zeta basis, and MP2 in that and a quadruple-zeta one, in PySCF, 3 runs (7 to 10 atoms): 1,954 to 6,069 s each on 16 vCPUs (AMD EPYC, Intel Xeon).", "CCSD(T) in a triple-zeta basis, and MP2 in that and a quadruple-zeta one, in PySCF, 2 runs (2 to 3 atoms): 4 to 5 s each on 4 vCPUs (AMD EPYC)."]}